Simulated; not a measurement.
{"material": "Pnma SrY₂O₄(001) on P4₂/nmc HfO₂(100)", "family": "junctions of semiconductors and insulators", "design": {"substrate": "HfO2 P4_2/nmc", "film": "SrY2O4", "fit": 1}, "method": "One abrupt interface between two stoichiometric slabs in vacuum, at 0 K, with the film strained to the substrate. Indices are on the axes of each space group's standard setting. Each crystal was relaxed beforehand in r²SCAN+rVV10 in VASP. The learned potential PET-MAD ranked its faces and endings, and with D3 chose the arrangement, and but for magnetic metals and some other magnets set the film's thinning and inner displacements and each slab's far face, which DFT holds as they are. r²SCAN+rVV10 in our DFT code (PAW, 480 eV, dipole correction) relaxed up to 6 Å on each side of the interface, and the same atoms of each slab alone, for up to three pairs of endings. The values are those of the pair with the highest work of separation less the cost of its two cuts, which is the potential's less what the bare slabs gain in DFT. Band edges are those of the unstrained bulk crystals in HSE06, plus any spin–orbit shift from r²SCAN in VASP, lined up by the atoms' potentials in each slab's middle, and followed to the interface along any field there.", "check_against_measurements": {"summary": "The valence offsets were compared with published measurements on 103 pairs, whatever face was measured, and the conduction offsets on 40, many of them derived from measured gaps. They were 0.91 and 0.93 eV off (root mean square). Half of the valence offsets were within 0.38 eV, but 19 missed by over 1 eV, and the worst by 3.9 eV. Sorted afterwards, those with a face that is said to be made neutral by a partly filled plane, or with a warning of a field, did no better than predicting no change, and those with a gap of over 6 eV were about 1.2 eV off. The work and the dipole are unchecked. About a fifth of the library was added after this comparison: most of its magnets, ordered alloys and semimetals, every crystal of over 24 atoms, and those with Pr, Nd or a noble gas.", "properties": {"valence offset": {"bar": "missed, with a mean error in a change of 0.92 eV, against a bar of 0.35 and 1.76 for predicting no change", "least_change_taken_as_resolved": "0.95 eV"}, "conduction offset": {"bar": "missed, with a mean error in a change of 0.70 eV, against a bar of 0.35 and 1.42 for predicting no change", "least_change_taken_as_resolved": "0.95 eV"}}}, "warnings": ["Only those faces of SrY₂O₄ that have small cells were tried, so it may have one of lower energy.", "Nothing tests how far the two crystals would react in time, or whether this interface could be grown. Other faces, endings or oxygen contents can give very different values."], "caution": "Some of these results are doubtful; see the notes after them.", "substrate": {"formula": "HfO2", "space_group": "P4_2/nmc", "lattice_lengths_A": [3.564, 3.564, 5.152], "face": "(100)", "cells_in_the_ending": 1, "outer_planes_before_relaxing": "HfO₂, HfO₂ at 1.8 Å", "on_the_relaxed_bare_face": "each element's outermost atom lies at a depth of 0.0 Å for O and 0.3 Å for Hf", "hse06_gap_eV": 6.3, "r2scan_rvv10_gap_without_spin_orbit_coupling_eV": 5.16, "spin_orbit_coupling_included": true, "bare_ionisation_energy_eV": 7.18, "bare_electron_affinity_eV": 0.88}, "film": {"formula": "SrY2O4", "space_group": "Pnma", "lattice_lengths_A": [10.03, 3.404, 11.889], "face": "(001)", "cells_in_the_ending": 1, "outer_planes_before_relaxing": "O, O at 0.5 Å, Sr at 0.8 Å, Y₂ at 1.3 Å", "on_the_relaxed_bare_face": "each element's outermost atom lies at a depth of 0.0 Å for O, 0.8 Å for Sr and 0.9 Å for Y", "note": "The lattice lengths are the unstrained crystal's, and the bare levels the strained film's.", "hse06_gap_eV": 5.3, "r2scan_rvv10_gap_without_spin_orbit_coupling_eV": 4.25, "spin_orbit_coupling_included": true, "bare_ionisation_energy_eV": 6.1, "bare_electron_affinity_eV": 0.8}, "fit": "1 cell of SrY₂O₄(001) on 2 of HfO₂(100), with [010] along [010], in 36.7 Å² and 122 atoms; the film is strained by +4.7% and +2.7% in the plane and −2.6% along its normal", "values": {"valence_offset_eV": 1.18, "conduction_offset_eV": 0.18, "work_of_separation_J_per_m2": 2.21, "shortest_distance_across_A": 2.07, "interface_dipole_eV": 0.1, "alignment": "staggered (type II), with the lower conduction edge in HfO₂ and the higher valence edge in SrY₂O₄"}, "standard_errors": {}, "definitions": {"valence_offset_eV": "The film's valence edge less the substrate's.", "conduction_offset_eV": "The film's conduction edge less the substrate's.", "work_of_separation_J_per_m2": "The energy to part the interface into two relaxed slabs, with the film still strained.", "shortest_distance_across_A": "The shortest distance between an atom of the substrate and one of the film.", "interface_dipole_eV": "How far joining raises the film's levels against the substrate's, from where a common vacuum level puts them."}, "search": ["the learned potential PET-MAD, with D3's dispersion, relaxed 32 placings, and has a work of separation of 2.35 J/m² for this one", "HfO₂ ends, before relaxing and in one cell of its face, in HfO₂, HfO₂ at 1.8 Å", "SrY₂O₄ ends, before relaxing and in one cell of its face, in O, O at 0.5 Å, Sr at 0.8 Å, Y₂ at 1.3 Å"], "other_endings": [], "bonding": "shortest distance across 2.07 Å (O–Hf, the film's atom first); contacts within 1.17 times their covalent radii and 0.7 Å of both atoms' shortest: O–Hf 5.4 per nm² at 2.07–2.11 Å, Y–O 5.4 per nm² at 2.35–2.36 Å, Sr–O 5.4 per nm² at 2.56–2.62 Å", "structure": {"cell_A": [[3.564, 0.0, 0.0], [0.0, 10.305, 0.0], [0.0, 0.0, 56.0]], "symbols": "Hf O O Hf O O Hf O O Hf O O Hf O O Hf O O Hf O O Hf O O Hf O O Hf O O Hf O O Hf O O Hf O O Hf O O Hf O O Hf O O Hf O O Hf O O Hf O O Hf O O Hf O O Hf O O O O Sr Y Y O O O O Y Y Sr O O O O Sr Y Y O O O O Y Y Sr O O O O Sr Y Y O O O O Y Y Sr O O O O Sr Y Y O O O O Y Y Sr O O", "substrate_atoms": 66, "positions_from_the_learned_potential_A": [[3.56, 2.05, 7.49], [1.78, 0.91, 7.15], [1.78, 3.34, 7.22], [1.78, 9.83, 8.76], [0.0, 0.69, 9.0], [3.56, 3.31, 9.05], [0.0, 2.52, 10.98], [1.78, 1.57, 10.97], [1.78, 4.14, 10.82], [1.78, 0.0, 12.66], [0.0, 1.04, 12.66], [0.0, 3.61, 12.66], [0.0, 2.58, 14.44], [1.78, 1.54, 14.44], [1.78, 4.11, 14.44], [1.78, 0.0, 16.22], [0.0, 1.04, 16.22], [0.0, 3.61, 16.22], [0.0, 2.58, 18.0], [1.78, 1.54, 18.0], [1.78, 4.11, 18.0], [1.78, 0.0, 19.79], [0.0, 1.04, 19.79], [0.0, 3.61, 19.79], [0.0, 2.53, 21.48], [1.78, 1.54, 21.57], [1.78, 4.1, 21.55], [1.78, 10.04, 23.6], [3.56, 0.86, 23.53], [3.56, 3.48, 23.32], [3.56, 2.36, 25.03], [1.78, 1.18, 25.38], [1.78, 3.68, 25.13], [3.56, 7.2, 7.49], [1.78, 6.06, 7.15], [1.78, 8.49, 7.22], [1.78, 4.68, 8.76], [0.0, 5.85, 9.0], [3.56, 8.47, 9.05], [0.0, 7.67, 10.98], [1.78, 6.72, 10.97], [1.78, 9.29, 10.82], [1.78, 5.15, 12.66], [0.0, 6.19, 12.66], [0.0, 8.77, 12.66], [0.0, 7.73, 14.44], [1.78, 6.69, 14.44], [1.78, 9.27, 14.44], [1.78, 5.15, 16.22], [0.0, 6.19, 16.22], [0.0, 8.77, 16.22], [0.0, 7.73, 18.0], [1.78, 6.69, 18.0], [1.78, 9.27, 18.0], [1.78, 5.15, 19.79], [0.0, 6.19, 19.79], [0.0, 8.77, 19.79], [0.0, 7.7, 21.51], [1.78, 6.71, 21.53], [1.78, 9.29, 21.63], [1.78, 4.89, 23.46], [0.0, 6.01, 23.33], [3.56, 8.64, 23.38], [0.0, 7.34, 24.96], [1.78, 6.24, 25.14], [1.78, 8.76, 25.26], [1.78, 1.85, 48.85], [3.56, 5.02, 48.06], [1.78, 9.92, 48.08], [1.78, 6.26, 47.75], [3.56, 2.74, 47.94], [3.56, 7.96, 47.65], [3.56, 0.68, 46.7], [1.78, 3.29, 46.25], [1.78, 6.51, 45.65], [1.78, 1.32, 45.21], [3.56, 8.06, 45.27], [3.56, 4.56, 44.98], [1.78, 9.37, 44.56], [3.56, 1.96, 44.08], [3.56, 7.11, 43.26], [1.78, 4.28, 42.76], [3.56, 9.82, 42.46], [3.56, 2.91, 42.07], [1.78, 6.48, 42.08], [1.78, 1.35, 41.69], [1.78, 8.53, 41.01], [3.56, 5.97, 40.53], [3.56, 2.85, 39.85], [3.56, 8.02, 39.46], [1.78, 1.28, 39.47], [1.78, 4.68, 39.08], [3.56, 10.23, 38.78], [1.78, 7.39, 38.28], [1.78, 2.23, 37.46], [3.56, 5.07, 36.97], [1.78, 9.84, 36.67], [1.78, 6.43, 36.28], [3.56, 2.87, 36.29], [3.56, 8.0, 35.9], [0.0, 0.82, 35.22], [1.78, 3.38, 34.74], [1.78, 6.5, 34.06], [1.78, 1.33, 33.67], [3.56, 8.07, 33.68], [3.56, 4.67, 33.28], [1.78, 9.43, 32.99], [3.56, 1.96, 32.49], [3.56, 6.96, 31.72], [1.78, 4.25, 31.51], [3.56, 9.66, 30.7], [0.01, 3.11, 30.53], [1.77, 6.28, 30.59], [1.79, 1.84, 29.79], [1.78, 8.37, 29.69], [0.01, 5.1, 29.24], [3.56, 2.71, 27.13], [1.78, 8.53, 27.58], [1.78, 1.35, 27.71], [1.81, 4.91, 27.34], [3.56, 10.12, 27.87], [3.56, 7.22, 27.04]], "relaxed_positions_A": [[3.56, 2.05, 7.49], [1.78, 0.91, 7.15], [1.78, 3.34, 7.22], [1.78, 9.83, 8.76], [0.0, 0.69, 9.0], [3.56, 3.31, 9.05], [0.0, 2.52, 10.98], [1.78, 1.57, 10.97], [1.78, 4.14, 10.82], [1.78, 0.0, 12.66], [0.0, 1.04, 12.66], [0.0, 3.61, 12.66], [0.0, 2.58, 14.44], [1.78, 1.54, 14.44], [1.78, 4.11, 14.44], [1.78, 0.0, 16.22], [0.0, 1.04, 16.22], [0.0, 3.61, 16.22], [0.0, 2.58, 18.0], [1.78, 1.54, 18.0], [1.78, 4.11, 18.0], [1.78, 0.0, 19.79], [0.0, 1.04, 19.79], [0.0, 3.61, 19.79], [0.0, 2.53, 21.49], [1.78, 1.55, 21.54], [1.78, 4.11, 21.55], [1.78, 10.04, 23.62], [3.56, 0.87, 23.49], [3.56, 3.49, 23.33], [3.56, 2.36, 25.02], [1.78, 1.16, 25.35], [1.78, 3.67, 25.13], [3.56, 7.2, 7.49], [1.78, 6.06, 7.15], [1.78, 8.49, 7.22], [1.78, 4.68, 8.76], [0.0, 5.85, 9.0], [3.56, 8.47, 9.05], [0.0, 7.67, 10.98], [1.78, 6.72, 10.97], [1.78, 9.29, 10.82], [1.78, 5.15, 12.66], [0.0, 6.19, 12.66], [0.0, 8.77, 12.66], [0.0, 7.73, 14.44], [1.78, 6.69, 14.44], [1.78, 9.27, 14.44], [1.78, 5.15, 16.22], [0.0, 6.19, 16.22], [0.0, 8.77, 16.22], [0.0, 7.73, 18.0], [1.78, 6.69, 18.0], [1.78, 9.27, 18.0], [1.78, 5.15, 19.79], [0.0, 6.19, 19.79], [0.0, 8.77, 19.79], [0.0, 7.7, 21.52], [1.78, 6.72, 21.51], [1.78, 9.3, 21.63], [1.78, 4.89, 23.47], [0.0, 6.02, 23.31], [3.56, 8.65, 23.39], [0.0, 7.34, 24.97], [1.78, 6.23, 25.13], [1.78, 8.76, 25.26], [1.78, 1.83, 48.86], [3.57, 5.0, 48.07], [1.78, 9.9, 48.09], [1.78, 6.24, 47.77], [3.56, 2.72, 47.96], [3.56, 7.94, 47.67], [3.56, 0.66, 46.71], [1.78, 3.27, 46.26], [1.78, 6.49, 45.66], [1.78, 1.31, 45.23], [3.56, 8.04, 45.29], [3.57, 4.54, 45.0], [1.78, 9.36, 44.58], [3.56, 1.94, 44.09], [3.57, 7.09, 43.27], [1.78, 4.26, 42.78], [3.56, 9.8, 42.48], [3.57, 2.9, 42.08], [1.78, 6.46, 42.09], [1.78, 1.33, 41.71], [1.78, 8.52, 41.03], [3.57, 5.95, 40.55], [3.57, 2.83, 39.86], [3.57, 8.0, 39.48], [1.78, 1.26, 39.49], [1.78, 4.66, 39.09], [3.56, 10.21, 38.79], [1.78, 7.37, 38.3], [1.78, 2.21, 37.48], [3.57, 5.05, 36.99], [1.79, 9.82, 36.69], [1.78, 6.41, 36.29], [3.57, 2.85, 36.3], [3.57, 7.98, 35.92], [0.0, 0.8, 35.23], [1.78, 3.36, 34.75], [1.78, 6.48, 34.07], [1.78, 1.31, 33.69], [3.57, 8.05, 33.7], [3.57, 4.65, 33.3], [1.78, 9.41, 33.01], [3.56, 1.94, 32.51], [3.56, 6.96, 31.71], [1.79, 4.23, 31.5], [3.56, 9.63, 30.76], [0.01, 3.09, 30.55], [1.78, 6.28, 30.61], [1.79, 1.84, 29.77], [1.78, 8.36, 29.7], [0.01, 5.08, 29.24], [3.56, 2.69, 27.11], [1.78, 8.51, 27.6], [1.78, 1.33, 27.7], [1.8, 4.89, 27.38], [3.56, 10.11, 27.84], [3.56, 7.21, 27.04]], "largest_force_eV_per_A": 0.024}, "notes_on_the_results": {"warnings": ["In the slab of SrY₂O₄, the elements' potentials have shifted from the bulk's by amounts that differ by 0.31 eV, and their mean places its edges.", "The joined cell has rearranged, moving an atom of Y in SrY₂O₄ by 1.9 Å, and another search could end elsewhere."]}, "run_times": ["structure search with the learned potential PET-MAD and D3 (122 atoms): 302 s on 16 vCPUs (AMD EPYC).", "r²SCAN+rVV10 potentials and edges of a bulk crystal in our DFT code, 2 runs (6 to 28 atoms): 4 to 9 s each on 16 vCPUs (AMD EPYC).", "HSE06 band edges of a bulk crystal in our DFT code (6 atoms): 7 s on 16 vCPUs (AMD EPYC).", "HSE06 band edges of a bulk crystal in our DFT code (28 atoms): 7 s on 60 vCPUs (AMD EPYC).", "r²SCAN+rVV10 relaxation of a slab in our DFT code, 3 runs (56 to 122 atoms): 89 to 1,350 s each on 16 vCPUs (AMD EPYC, Intel Xeon).", "r²SCAN+rVV10 single point of a slab in our DFT code, 3 runs (56 to 122 atoms): 36 to 120 s each on 16 vCPUs (AMD EPYC, Intel Xeon)."]}